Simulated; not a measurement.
{"formula": "Ti4VSe8", "space_group": "C2/m", "property": "magnetic ground state among collinear orders", "method": {"name": "r²SCAN", "program": "dft", "known_error": "On metals of V to Ni other than oxides and halides in our tests, it told rightly whether a magnet has a net moment or is an antiferromagnet in 82 of 96, made strong magnets' net moments 14% too large on average, and gave moments to 13 of 22 that have no magnetic order. Its competing phases and elements may have used any of our builds. Put on one zero, their energies agreed within 0.13 meV per atom in nine of ten, but about one magnetic run in fifty ended in another state."}, "notes": ["The moments are spins alone, and a site's is that within a sphere whose radius is about 0.4 of its atom's shortest bond.", "A label such as Ti2 counts that element's sites, in the structure's order.", "Plain r²SCAN's moments in the antiferromagnetic metals that we tested were about right where the measured ones are large, but 1 to 2 μB too high where those are about 2 μB or less. Plain r²SCAN also gives moments, small or large, to many metals that have no magnetic order.", "Without a U, r²SCAN can turn an insulating sulfide or selenide with moments into a metal, as r²SCAN did GaV₄S₈ in our tests, though most such metals had no gap in HSE06 either."], "caution": "Some of these results are doubtful; see the notes after them.", "structure": {"cell": {"a": 12.243, "b": 7.189, "c": 8.658, "beta": 134.29}, "sites": [["Ti", "4g", 0, 0.2642, 0], ["Ti", "4i", 0.2575, 0, 0.51], ["V", "2c", 0, 0, 0.5], ["Se", "4i", 0.0344, 0, 0.8309], ["Se", "4i", 0.4561, 0, 0.1675], ["Se", "8j", 0.2086, 0.2494, 0.6696]], "relaxed_in": "r²SCAN", "starting_structure": "a guess, made by putting other elements into another crystal's structure, and relaxing or resizing it with learned potentials"}, "values": {"magnetic_order": "antiferromagnetic", "kind_of_order_is_decided_in_this_method": true, "net_moment_μB_per_formula_unit": 0.0, "site_moments_μB": {"Ti2": [0.16, -0.16], "V": [2.13, -2.13]}, "list_of_orders": [{"order": "the ground state's order (spins opposed in all of the V–V pairs at 7.09 Å and none at 7.18 Å)", "energy_meV_per_magnetic_atom": -4.2}, {"order": "parallel spins", "energy_meV_per_magnetic_atom": 0}, {"order": "spins opposed in all of the V–V pairs at 7.09 Å and all at 7.18 Å", "energy_meV_per_magnetic_atom": 1.5}, {"order": "spins opposed in half of the V–V pairs at 7.09 Å and half at 7.18 Å", "energy_meV_per_magnetic_atom": 6.7}]}, "ground_state": {"method": "r²SCAN", "program": "dft", "energy_above_hull_meV_per_atom": 0}, "notes_on_the_results": {"notes": ["By their coarse meshes of k-points, the list's energies can be several meV off.", "Spins are opposed in all of the V–V pairs at 7.10 Å and in none at 7.17 Å. With its spins parallel, the net moment is 2.10 μB per formula unit, which counts the spin outside the spheres too.", "This is the lowest state found from six collinear starts. The list's distances and energies, per V, are from rougher runs with fewer k-points, on the structure relaxed from parallel spins. With the two compared states relaxed and with the full k-points, this state lies 4.5 meV per V below parallel spins. The list leaves out further states, from +9.5 up."]}}